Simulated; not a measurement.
{"series": "Thermal ALD from TiCpCl3 and Al(CH3CH(CH2)CH3)3", "what_changes": "the film or its face", "about": "These values are gathered from the members' own records, and the series may have further members that aren't given here. A pair of members is compared in the methods that have both. The methods disagree on it if two put it in opposite orders, each by more than any stated margin, and it's otherwise too close to tell if one is within that margin. Signs are counted likewise. A percentage is null where the mean size is within the margin. Agreement between methods doesn't show that they're right.", "quantities": [{"quantity": "the lowest temperature at which one dose of the precursor by itself leaves a C atom a nm² in broken ligands, in K", "methods_and_checks": ["Our own mean-field simulations of thermal ALD on one face of the film, every 25 °C from 50 to 650 °C, with rate constants from plane-wave DFT: rev-vdW-DF2's structures and vibrations, and each functional's single points. Doses are 10 Pa of the precursor for 2 s and 100 Pa of each co-reactant for 10 s. optB88-vdW is close kin to rev-vdW-DF2, and RPBE has no dispersion, which can give a molecule a false barrier to landing. The model has only the film's own surface and buries free carbon only where a quantity says so, so it can miss the decomposition that ends a real window. It assumes that by-products never return, so that an uphill cycle can run, that a dose of Si or B limits itself, and that just one layer of a compound film can react in a cycle, and mixes freely. It also assumes that H and a co-reactant's own species don't crowd the precursor's, though in DFT's layers they do. Many windows rest on that, so a note gives rev-vdW-DF2's value with shared crowding where it differs. Each cycle has its own list of steps, whose choice can change a carbon-bearing precursor's growth hundreds of times, and decide whether there is any. A full layer can jam, since a step's products need their whole size in it, which can give a false lack of growth. Growth can be very sensitive to those sizes: making one residue 7% smaller cut one cycle's a hundredfold, and giving fragments that differ only in H their own sizes, in place of one, moved some onsets by over 200 K, in several functionals alike. Growth counts as the film's where it's near its composition, the precursor doesn't go on depositing with its residues, and no one foreign solid stays favoured, with over one atom a nm² of its foreign elements on the face, through all the doses (in unlimited growth, the precursor's) of the last cycle, or of most of the last ones where they swing. One usually is after some dose, so a real film may be impure. Growth doesn't count as self-limited where a longer dose of the precursor, or of a co-reactant with Al or Zn, was found to raise the deposit steeply, to several layers. All four functionals put every checked deposition from a halide, a carbonyl or RuO4 too far uphill, by about half of its enthalpy's mean size, so a lack of growth, or etching, may be false even where they agree. This model missed our pass mark against published processes (70% of each outcome right, and temperatures within 50 K, better than guessing their median and 75% in order). So did an earlier version, whose cases guided its changes. It ran at its own doses, on flat faces, and is fitted to no case, but wasn't built blind to any. Growth counted, self-limited or not, at any temperature that the paper tried, unless one foreign solid stayed favoured. The figures are rev-vdW-DF2's. Its new cases are too few for a pass. Of 6 processes that grew the metal, it grew it in 3, but all of those are just old cases with one more dose. In 6 that grew an oxide or a nitride, it grew no metal, but nothing else either. For 7 precursors, its temperatures of decomposition were a mean 219 K from the published ones (42% of the absolute temperature; +162 K with its sign), or 120 K (23%; +40 K) if their carbon can become graphite, against 85 K for guessing their median. Many of the published ones are only upper bounds, and one is disputed. On the old cases, which are no test of the changes, it grew the metal in 19 of the 24 that did (RPBE in 4, and rev-vdW-DF2 in 2 if every adsorbate crowds every other), and wrongly in 3 of the 11 that didn't. It was off by 78 K (16%; +58 K) in 18 lowest reported temperatures of growth, against 47 K for guessing, and by 267 K (50%; +255 K) in 8 of decomposition, or 126 K (24%; +37 K) with graphite, against 86 K. Temperatures outside 50 to 650 °C count as those ends, and without graphite 9 of the 15 precursors didn't decompose below 650 °C. Most of the processes that grew the metal burn the ligands of Ru, Rh or Ir, and none confirms the model's growth from a chloride, or of a silicide or an aluminide. The model also missed our pass mark on published processes for Co, Cu, Ni, Pt, W and four nitrides, with no silicide or aluminide among them. They were listed beforehand, but the model was then changed after runs on closely related cycles, and a few weren't calculated. In rev-vdW-DF2 it grew the metal in 13 of 15 that did (7 if every adsorbate crowds every other, and 4 in RPBE), though two of those were only a Cu precursor's own decomposition. The count stayed at 13 until more of nitrogen's steps were added, which made it 14, but that came after these results had been seen, so the gain is no test. It grew the metal in just 2 of 12 more that had been set aside as poorer tests. It grew a conducting nitride in 2 of 10 that did, and only from 450 °C. Of 28 that gave an oxide, another nitride or nothing, it wrongly grew the conductor in 11 (4 with that crowding), and nothing in 14. With O₂ or O₃ as the only co-reactant, all 12 processes of Co, Cu, Ni and W really gave oxides, but it gave the metal in 7. It was off by a mean 122 K (23% of the absolute temperature; +89 K with its sign) in 11 lowest reported temperatures of growth, most of all on the nitrides, against 79 K for guessing their median. In 11 temperatures of decomposition, many only bounds and none on Cu or Ni, it was off by 264 K (51%; +264 K), or 135 K (26%; +84 K) with graphite, against 66 K. Those figures count as 650 °C the 2 that didn't grow below that, and the 7 that didn't decompose (1 with graphite)."], "members": [{"member": "Al₃Ti(110)", "note": "None up to 923 K in RPBE. With shared crowding, 548 K. The precursor's carbon has no sink in the model's main runs, so any that stays shuts the face, and limits the growth by assumption. A lack of deposition by the precursor alone, or a window's upper end, is therefore no sign that it's stable. In the other limit, if its carbon can also become graphite with no barrier, which may be too easy, the precursor alone first goes on depositing at 350 °C in rev-vdW-DF2. Only bare C atoms and chains become graphite, so any other fragments can jam the face, and delay that by over 100 K.", "rev-vdW-DF2": 498.0, "r²SCAN+rVV10": 573.0, "optB88-vdW": 548.0}, {"member": "γ-TiAl(110)", "note": "None up to 923 K in RPBE. With shared crowding, 698 K. The precursor's carbon has no sink in the model's main runs, so any that stays shuts the face, and limits the growth by assumption. A lack of deposition by the precursor alone, or a window's upper end, is therefore no sign that it's stable. In the other limit, if its carbon can also become graphite with no barrier, which may be too easy, the precursor alone first goes on depositing at 425 °C in rev-vdW-DF2. Only bare C atoms and chains become graphite, so any other fragments can jam the face, and delay that by over 100 K. Near or below the simulated amounts of C*, DFT's layers rebuild the face or react, so their saturation is unsure, and a real face may go on reacting.", "rev-vdW-DF2": 548.0, "r²SCAN+rVV10": 573.0, "optB88-vdW": 573.0}], "agreement": {"margin": 25.0, "all methods": {"on_each_member's_sign": {"agree": 2, "disagree": 0}, "on_each_pair's_order": {"agree": 0, "disagree": 0, "too_close_to_tell": 1}}, "r²SCAN+rVV10 against rev-vdW-DF2": {"on_each_member's_sign": {"agree": 2, "disagree": 0}, "on_each_pair's_order": {"agree": 0, "disagree": 0, "too_close_to_tell": 1}, "mean_difference": 50.0, "mean_absolute_difference_as_percent_of_the_mean_size": 9.6, "mean_absolute_difference_in_changes_between_members_as_percent_of_their_mean_size": 100.0}, "optB88-vdW against rev-vdW-DF2": {"on_each_member's_sign": {"agree": 2, "disagree": 0}, "on_each_pair's_order": {"agree": 0, "disagree": 0, "too_close_to_tell": 1}, "mean_difference": 37.5, "mean_absolute_difference_as_percent_of_the_mean_size": 7.2, "mean_absolute_difference_in_changes_between_members_as_percent_of_their_mean_size": 50.0}}}, {"quantity": "the lowest temperature at which the precursor by itself goes on depositing if its carbon can also become graphite with no barrier, in K", "methods_and_checks": ["Our own mean-field simulations of thermal ALD on one face of the film, every 25 °C from 50 to 650 °C, with rate constants from plane-wave DFT: rev-vdW-DF2's structures and vibrations, and each functional's single points. Doses are 10 Pa of the precursor for 2 s and 100 Pa of each co-reactant for 10 s. optB88-vdW is close kin to rev-vdW-DF2, and RPBE has no dispersion, which can give a molecule a false barrier to landing. The model has only the film's own surface and buries free carbon only where a quantity says so, so it can miss the decomposition that ends a real window. It assumes that by-products never return, so that an uphill cycle can run, that a dose of Si or B limits itself, and that just one layer of a compound film can react in a cycle, and mixes freely. It also assumes that H and a co-reactant's own species don't crowd the precursor's, though in DFT's layers they do. Many windows rest on that, so a note gives rev-vdW-DF2's value with shared crowding where it differs. Each cycle has its own list of steps, whose choice can change a carbon-bearing precursor's growth hundreds of times, and decide whether there is any. A full layer can jam, since a step's products need their whole size in it, which can give a false lack of growth. Growth can be very sensitive to those sizes: making one residue 7% smaller cut one cycle's a hundredfold, and giving fragments that differ only in H their own sizes, in place of one, moved some onsets by over 200 K, in several functionals alike. Growth counts as the film's where it's near its composition, the precursor doesn't go on depositing with its residues, and no one foreign solid stays favoured, with over one atom a nm² of its foreign elements on the face, through all the doses (in unlimited growth, the precursor's) of the last cycle, or of most of the last ones where they swing. One usually is after some dose, so a real film may be impure. Growth doesn't count as self-limited where a longer dose of the precursor, or of a co-reactant with Al or Zn, was found to raise the deposit steeply, to several layers. All four functionals put every checked deposition from a halide, a carbonyl or RuO4 too far uphill, by about half of its enthalpy's mean size, so a lack of growth, or etching, may be false even where they agree. This model missed our pass mark against published processes (70% of each outcome right, and temperatures within 50 K, better than guessing their median and 75% in order). So did an earlier version, whose cases guided its changes. It ran at its own doses, on flat faces, and is fitted to no case, but wasn't built blind to any. Growth counted, self-limited or not, at any temperature that the paper tried, unless one foreign solid stayed favoured. The figures are rev-vdW-DF2's. Its new cases are too few for a pass. Of 6 processes that grew the metal, it grew it in 3, but all of those are just old cases with one more dose. In 6 that grew an oxide or a nitride, it grew no metal, but nothing else either. For 7 precursors, its temperatures of decomposition were a mean 219 K from the published ones (42% of the absolute temperature; +162 K with its sign), or 120 K (23%; +40 K) if their carbon can become graphite, against 85 K for guessing their median. Many of the published ones are only upper bounds, and one is disputed. On the old cases, which are no test of the changes, it grew the metal in 19 of the 24 that did (RPBE in 4, and rev-vdW-DF2 in 2 if every adsorbate crowds every other), and wrongly in 3 of the 11 that didn't. It was off by 78 K (16%; +58 K) in 18 lowest reported temperatures of growth, against 47 K for guessing, and by 267 K (50%; +255 K) in 8 of decomposition, or 126 K (24%; +37 K) with graphite, against 86 K. Temperatures outside 50 to 650 °C count as those ends, and without graphite 9 of the 15 precursors didn't decompose below 650 °C. Most of the processes that grew the metal burn the ligands of Ru, Rh or Ir, and none confirms the model's growth from a chloride, or of a silicide or an aluminide. The model also missed our pass mark on published processes for Co, Cu, Ni, Pt, W and four nitrides, with no silicide or aluminide among them. They were listed beforehand, but the model was then changed after runs on closely related cycles, and a few weren't calculated. In rev-vdW-DF2 it grew the metal in 13 of 15 that did (7 if every adsorbate crowds every other, and 4 in RPBE), though two of those were only a Cu precursor's own decomposition. The count stayed at 13 until more of nitrogen's steps were added, which made it 14, but that came after these results had been seen, so the gain is no test. It grew the metal in just 2 of 12 more that had been set aside as poorer tests. It grew a conducting nitride in 2 of 10 that did, and only from 450 °C. Of 28 that gave an oxide, another nitride or nothing, it wrongly grew the conductor in 11 (4 with that crowding), and nothing in 14. With O₂ or O₃ as the only co-reactant, all 12 processes of Co, Cu, Ni and W really gave oxides, but it gave the metal in 7. It was off by a mean 122 K (23% of the absolute temperature; +89 K with its sign) in 11 lowest reported temperatures of growth, most of all on the nitrides, against 79 K for guessing their median. In 11 temperatures of decomposition, many only bounds and none on Cu or Ni, it was off by 264 K (51%; +264 K), or 135 K (26%; +84 K) with graphite, against 66 K. Those figures count as 650 °C the 2 that didn't grow below that, and the 7 that didn't decompose (1 with graphite)."], "members": [{"member": "Al₃Ti(110)", "note": "No temperature can be given in RPBE. The precursor's carbon has no sink in the model's main runs, so any that stays shuts the face, and limits the growth by assumption. A lack of deposition by the precursor alone, or a window's upper end, is therefore no sign that it's stable. In the other limit, if its carbon can also become graphite with no barrier, which may be too easy, the precursor alone first goes on depositing at 350 °C in rev-vdW-DF2. Only bare C atoms and chains become graphite, so any other fragments can jam the face, and delay that by over 100 K.", "rev-vdW-DF2": 623.0, "r²SCAN+rVV10": 648.0, "optB88-vdW": 623.0}, {"member": "γ-TiAl(110)", "note": "No temperature can be given in RPBE. With shared crowding, 723 K. The precursor's carbon has no sink in the model's main runs, so any that stays shuts the face, and limits the growth by assumption. A lack of deposition by the precursor alone, or a window's upper end, is therefore no sign that it's stable. In the other limit, if its carbon can also become graphite with no barrier, which may be too easy, the precursor alone first goes on depositing at 425 °C in rev-vdW-DF2. Only bare C atoms and chains become graphite, so any other fragments can jam the face, and delay that by over 100 K. Near or below the simulated amounts of C*, DFT's layers rebuild the face or react, so their saturation is unsure, and a real face may go on reacting.", "rev-vdW-DF2": 698.0, "r²SCAN+rVV10": 773.0, "optB88-vdW": 698.0}], "agreement": {"margin": 25.0, "all methods": {"on_each_member's_sign": {"agree": 2, "disagree": 0}, "on_each_pair's_order": {"agree": 1, "disagree": 0}}, "r²SCAN+rVV10 against rev-vdW-DF2": {"on_each_member's_sign": {"agree": 2, "disagree": 0}, "on_each_pair's_order": {"agree": 1, "disagree": 0}, "mean_difference": 50.0, "mean_absolute_difference_as_percent_of_the_mean_size": 7.6, "mean_absolute_difference_in_changes_between_members_as_percent_of_their_mean_size": 66.7}, "optB88-vdW against rev-vdW-DF2": {"on_each_member's_sign": {"agree": 2, "disagree": 0}, "on_each_pair's_order": {"agree": 1, "disagree": 0}, "mean_difference": 0.0, "mean_absolute_difference_as_percent_of_the_mean_size": 0.0, "mean_absolute_difference_in_changes_between_members_as_percent_of_their_mean_size": 0.0}}}, {"quantity": "the width of the film's window of self-limited growth up to 400 °C, in K (25 for each temperature in it)", "methods_and_checks": ["Our own mean-field simulations of thermal ALD on one face of the film, every 25 °C from 50 to 650 °C, with rate constants from plane-wave DFT: rev-vdW-DF2's structures and vibrations, and each functional's single points. Doses are 10 Pa of the precursor for 2 s and 100 Pa of each co-reactant for 10 s. optB88-vdW is close kin to rev-vdW-DF2, and RPBE has no dispersion, which can give a molecule a false barrier to landing. The model has only the film's own surface and buries free carbon only where a quantity says so, so it can miss the decomposition that ends a real window. It assumes that by-products never return, so that an uphill cycle can run, that a dose of Si or B limits itself, and that just one layer of a compound film can react in a cycle, and mixes freely. It also assumes that H and a co-reactant's own species don't crowd the precursor's, though in DFT's layers they do. Many windows rest on that, so a note gives rev-vdW-DF2's value with shared crowding where it differs. Each cycle has its own list of steps, whose choice can change a carbon-bearing precursor's growth hundreds of times, and decide whether there is any. A full layer can jam, since a step's products need their whole size in it, which can give a false lack of growth. Growth can be very sensitive to those sizes: making one residue 7% smaller cut one cycle's a hundredfold, and giving fragments that differ only in H their own sizes, in place of one, moved some onsets by over 200 K, in several functionals alike. Growth counts as the film's where it's near its composition, the precursor doesn't go on depositing with its residues, and no one foreign solid stays favoured, with over one atom a nm² of its foreign elements on the face, through all the doses (in unlimited growth, the precursor's) of the last cycle, or of most of the last ones where they swing. One usually is after some dose, so a real film may be impure. Growth doesn't count as self-limited where a longer dose of the precursor, or of a co-reactant with Al or Zn, was found to raise the deposit steeply, to several layers. All four functionals put every checked deposition from a halide, a carbonyl or RuO4 too far uphill, by about half of its enthalpy's mean size, so a lack of growth, or etching, may be false even where they agree. This model missed our pass mark against published processes (70% of each outcome right, and temperatures within 50 K, better than guessing their median and 75% in order). So did an earlier version, whose cases guided its changes. It ran at its own doses, on flat faces, and is fitted to no case, but wasn't built blind to any. Growth counted, self-limited or not, at any temperature that the paper tried, unless one foreign solid stayed favoured. The figures are rev-vdW-DF2's. Its new cases are too few for a pass. Of 6 processes that grew the metal, it grew it in 3, but all of those are just old cases with one more dose. In 6 that grew an oxide or a nitride, it grew no metal, but nothing else either. For 7 precursors, its temperatures of decomposition were a mean 219 K from the published ones (42% of the absolute temperature; +162 K with its sign), or 120 K (23%; +40 K) if their carbon can become graphite, against 85 K for guessing their median. Many of the published ones are only upper bounds, and one is disputed. On the old cases, which are no test of the changes, it grew the metal in 19 of the 24 that did (RPBE in 4, and rev-vdW-DF2 in 2 if every adsorbate crowds every other), and wrongly in 3 of the 11 that didn't. It was off by 78 K (16%; +58 K) in 18 lowest reported temperatures of growth, against 47 K for guessing, and by 267 K (50%; +255 K) in 8 of decomposition, or 126 K (24%; +37 K) with graphite, against 86 K. Temperatures outside 50 to 650 °C count as those ends, and without graphite 9 of the 15 precursors didn't decompose below 650 °C. Most of the processes that grew the metal burn the ligands of Ru, Rh or Ir, and none confirms the model's growth from a chloride, or of a silicide or an aluminide. The model also missed our pass mark on published processes for Co, Cu, Ni, Pt, W and four nitrides, with no silicide or aluminide among them. They were listed beforehand, but the model was then changed after runs on closely related cycles, and a few weren't calculated. In rev-vdW-DF2 it grew the metal in 13 of 15 that did (7 if every adsorbate crowds every other, and 4 in RPBE), though two of those were only a Cu precursor's own decomposition. The count stayed at 13 until more of nitrogen's steps were added, which made it 14, but that came after these results had been seen, so the gain is no test. It grew the metal in just 2 of 12 more that had been set aside as poorer tests. It grew a conducting nitride in 2 of 10 that did, and only from 450 °C. Of 28 that gave an oxide, another nitride or nothing, it wrongly grew the conductor in 11 (4 with that crowding), and nothing in 14. With O₂ or O₃ as the only co-reactant, all 12 processes of Co, Cu, Ni and W really gave oxides, but it gave the metal in 7. It was off by a mean 122 K (23% of the absolute temperature; +89 K with its sign) in 11 lowest reported temperatures of growth, most of all on the nitrides, against 79 K for guessing their median. In 11 temperatures of decomposition, many only bounds and none on Cu or Ni, it was off by 264 K (51%; +264 K), or 135 K (26%; +84 K) with graphite, against 66 K. Those figures count as 650 °C the 2 that didn't grow below that, and the 7 that didn't decompose (1 with graphite)."], "members": [{"member": "Al₃Ti(110)", "note": "The precursor's carbon has no sink in the model's main runs, so any that stays shuts the face, and limits the growth by assumption. A lack of deposition by the precursor alone, or a window's upper end, is therefore no sign that it's stable. In the other limit, if its carbon can also become graphite with no barrier, which may be too easy, the precursor alone first goes on depositing at 350 °C in rev-vdW-DF2. Only bare C atoms and chains become graphite, so any other fragments can jam the face, and delay that by over 100 K.", "rev-vdW-DF2": 0.0, "r²SCAN+rVV10": 0.0, "optB88-vdW": 0.0, "RPBE": 0.0}, {"member": "γ-TiAl(110)", "note": "The precursor's carbon has no sink in the model's main runs, so any that stays shuts the face, and limits the growth by assumption. A lack of deposition by the precursor alone, or a window's upper end, is therefore no sign that it's stable. In the other limit, if its carbon can also become graphite with no barrier, which may be too easy, the precursor alone first goes on depositing at 425 °C in rev-vdW-DF2. Only bare C atoms and chains become graphite, so any other fragments can jam the face, and delay that by over 100 K. Near or below the simulated amounts of C*, DFT's layers rebuild the face or react, so their saturation is unsure, and a real face may go on reacting.", "rev-vdW-DF2": 0.0, "r²SCAN+rVV10": 0.0, "optB88-vdW": 0.0, "RPBE": 0.0}], "agreement": {"margin": 25.0, "all methods but RPBE": {"on_each_member's_sign": {"agree": 0, "disagree": 0, "too_close_to_tell": 2}, "on_each_pair's_order": {"agree": 0, "disagree": 0, "too_close_to_tell": 1}}, "all methods": {"on_each_member's_sign": {"agree": 0, "disagree": 0, "too_close_to_tell": 2}, "on_each_pair's_order": {"agree": 0, "disagree": 0, "too_close_to_tell": 1}}, "r²SCAN+rVV10 against rev-vdW-DF2": {"on_each_member's_sign": {"agree": 0, "disagree": 0, "too_close_to_tell": 2}, "on_each_pair's_order": {"agree": 0, "disagree": 0, "too_close_to_tell": 1}, "mean_difference": 0.0, "mean_absolute_difference_as_percent_of_the_mean_size": null, "mean_absolute_difference_in_changes_between_members_as_percent_of_their_mean_size": null}, "optB88-vdW against rev-vdW-DF2": {"on_each_member's_sign": {"agree": 0, "disagree": 0, "too_close_to_tell": 2}, "on_each_pair's_order": {"agree": 0, "disagree": 0, "too_close_to_tell": 1}, "mean_difference": 0.0, "mean_absolute_difference_as_percent_of_the_mean_size": null, "mean_absolute_difference_in_changes_between_members_as_percent_of_their_mean_size": null}, "RPBE against rev-vdW-DF2": {"on_each_member's_sign": {"agree": 0, "disagree": 0, "too_close_to_tell": 2}, "on_each_pair's_order": {"agree": 0, "disagree": 0, "too_close_to_tell": 1}, "mean_difference": 0.0, "mean_absolute_difference_as_percent_of_the_mean_size": null, "mean_absolute_difference_in_changes_between_members_as_percent_of_their_mean_size": null}}}]}